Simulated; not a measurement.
{"property": "wetting of a surface by a metal: the energies of its first pseudomorphic layers", "metal": "Ta", "substrate": "bare MgO(100)", "series": ["Whole layers on bare MgO(100), by the metal", "Whole layers of Ta, by the substrate"], "slab": "The slab was cut from the bulk crystal, with 3 planes, of which the lowest is held. Its back is bare and relaxed. Its cell has 6 atoms.", "method": "Plane-wave PAW DFT, with a dipole correction, a 16×16 k-mesh shifted off Γ and 0.15 eV of Gaussian smearing, from which the energies are extrapolated to none. r²SCAN+rVV10 (cutoff 570 eV) chose the structures. PBEsol (510 eV) and rev-vdW-DF2 (510 eV) relaxed those again wherever they give a value, with no wider search. All are on r²SCAN+rVV10's lattice. In the DFT code each final energy had a search for lower electronic states with collinear spins, which doesn't try every magnetic order. There is no spin–orbit, zero-point or thermal term, and no vibrations were calculated. The free atom is in each method's lowest state, which needn't be the real atom's.", "search": "Each layer has one atom in the face's smallest cell. It was relaxed from several symmetric places on each of the lowest stacks so far. Each method then relaxed the best again from a shifted start with no symmetry, while the other places may be saddles. The face's smallest cell allows nothing with a longer period, such as a slightly denser or looser layer, a dislocation, a ripple, or an alloy or antiferromagnetic order within a layer, any of which could lie lower. The clean face is unreconstructed too, which favours wetting where the real one reconstructs.", "definitions": "A layer's energy is the best stack's with it less the best without it, for each atom, over the unstrained bulk metal. If the first is negative, a whole layer is lower than large islands on this bare surface, so the metal wets it in equilibrium. If it's positive, this pseudomorphic layer alone doesn't wet.", "known_errors": "This method missed our own mark against measurements. In r²SCAN+rVV10 the first layer's sign gave the observed growth in 29 of 35 pairs, and wrongly said 'wets' in 1 and 'does not wet' in 5, while guessing that metals alone are wetted gets 29. Most of the latter misses are cobalt's. Real growth needn't be in equilibrium, and no nitride or carbide was among those pairs. On twelve of their own faces, metals' layers, which should be zero, were within 0.04 eV of it (about 1% of their cohesive energies). The smallest cell can hold a layer that isn't stable. ", "layers'_energies_over_the_bulk_metal_eV": {"layer 1": {"r²SCAN+rVV10": 2.52, "PBEsol": 2.47, "rev-vdW-DF2": 2.39}, "layer 2": {"r²SCAN+rVV10": -0.08, "PBEsol": -0.12, "rev-vdW-DF2": -0.13}, "layer 3": {"r²SCAN+rVV10": 0.22, "PBEsol": 0.25, "rev-vdW-DF2": 0.23}}, "agreement_on_the_sign": {"layer 1": "all 3 methods agree", "layer 2": "all 3 methods agree", "layer 3": "all 3 methods agree"}, "first_layer's_change_of_the_surface_energy_J_per_m2": {"r²SCAN+rVV10": 4.58, "PBEsol": 4.49, "rev-vdW-DF2": 4.36}, "first_layer's_binding_against_free_atoms_eV": {"r²SCAN+rVV10": 5.79, "PBEsol": 6.46, "rev-vdW-DF2": 5.86}, "free_atom's_unpaired_electrons": {"r²SCAN+rVV10": 3.0, "PBEsol": 3.0, "rev-vdW-DF2": 3.0}, "bulk_metal_cohesive_energy_eV": {"r²SCAN+rVV10": 8.3, "PBEsol": 8.93, "rev-vdW-DF2": 8.26}, "in_r²SCAN+rVV10": {"surface_cell_ang": [[2.966, 0.0], [0.0, 2.966]], "bulk_metal": "bcc, with a = 3.294 Å", "principal_strains_of_the_layers_percent": {"against its own bcc (100)": [-10.0, -10.0], "against fcc (100) at the same volume per atom": [1.1, 1.1]}, "clean_slab": {"highest_filled_and_lowest_empty_level_on_the_mesh_from_the_vacuum_eV": [-5.48, -1.31]}, "with 1 layer": {"neighbours_beneath_from_the_first_layer_up": ["1 O at 2.21 Å, and straight above O at a depth of 2.21 Å"], "top_layer's_other_places_over_this_one_eV": {"2 O at 3.02 Å and 2 Mg at 3.02 Å": 1.28, "1 Mg at 3.43 Å and 4 O at 4.01 Å, and straight above Mg at a depth of 3.43 Å": 1.51}, "bader_charges_from_the_first_layer_up_e": [-0.05], "Hirshfeld_moments_from_the_first_layer_up_muB": [0.4], "top_layer's_d_band_centre_within_-10_to_8_eV_of_the_Fermi_level_eV": 0.88, "work_function_eV": 4.85, "atoms_ang": ["O 0.000 0.000 2.000", "Mg 1.483 1.483 2.040", "Mg 0.000 0.000 4.113", "O 1.483 1.483 4.127", "Mg 1.483 1.483 6.251", "O 0.000 0.000 6.200", "Ta 0.000 0.000 8.410"]}, "with 2 layers": {"neighbours_beneath_from_the_first_layer_up": ["1 O at 2.37 Å, and straight above O at a depth of 2.37 Å", "2 Ta at 2.72 Å and 2 Ta at 3.13 Å"], "bader_charges_from_the_first_layer_up_e": [0.01, -0.03], "Hirshfeld_moments_from_the_first_layer_up_muB": [0.0, 0.0], "top_layer's_d_band_centre_within_-10_to_8_eV_of_the_Fermi_level_eV": 1.0, "work_function_eV": 4.86, "atoms_ang": ["O 0.000 0.000 2.000", "Mg 1.483 1.483 2.040", "Mg 0.000 0.000 4.114", "O 1.483 1.484 4.127", "Mg 1.486 1.484 6.240", "O 0.000 0.001 6.207", "Ta 0.035 0.002 8.579", "Ta 1.926 1.485 10.590"]}, "with 3 layers": {"neighbours_beneath_from_the_first_layer_up": ["1 O at 2.28 Å, and straight above O at a depth of 2.28 Å", "2 Ta at 2.97 Å and 2 Ta at 3.15 Å", "2 Ta at 2.77 Å and 2 Ta at 3.08 Å"], "bader_charges_from_the_first_layer_up_e": [-0.12, 0.27, -0.18], "Hirshfeld_moments_from_the_first_layer_up_muB": [0.0, 0.0, 0.0], "top_layer's_d_band_centre_within_-10_to_8_eV_of_the_Fermi_level_eV": 0.89, "work_function_eV": 4.56, "atoms_ang": ["O 0.000 0.000 2.000", "Mg 1.483 1.483 2.040", "Mg 0.000 0.000 4.112", "O 1.483 1.483 4.129", "Mg 1.484 1.483 6.240", "O 0.000 0.000 6.206", "Ta 0.020 0.000 8.481", "Ta 1.690 1.483 10.709", "Ta 3.479 2.966 12.728"]}}, "run_times": ["r²SCAN+rVV10 relaxation of a clean slab (6 atoms): 30 s on 16 vCPUs (AMD EPYC).", "r²SCAN+rVV10 relaxation of whole layers, with the search for lower states, in the DFT code, 13 runs (7 to 9 atoms): 117 to 247 s each on 8 vCPUs (AMD EPYC).", "r²SCAN+rVV10 relaxation of whole layers from a shifted start, with no symmetry, in the DFT code, 7 runs (7 to 9 atoms): 76 to 227 s each on 8 vCPUs (AMD EPYC, Intel Xeon).", "PBEsol relaxation of a clean slab (6 atoms): 5 s on 16 vCPUs (AMD EPYC).", "PBEsol relaxation of whole layers, with the search for lower states, in the DFT code, 3 runs (7 to 9 atoms): 51 to 113 s each on 8 vCPUs (AMD EPYC).", "PBEsol relaxation of whole layers from a shifted start, with no symmetry, in the DFT code, 3 runs (7 to 9 atoms): 33 to 47 s each on 8 vCPUs (AMD EPYC).", "rev-vdW-DF2 relaxation of a clean slab (6 atoms): 7 s on 16 vCPUs (AMD EPYC).", "rev-vdW-DF2 relaxation of whole layers, with the search for lower states, in the DFT code, 3 runs (7 to 9 atoms): 55 to 92 s each on 8 vCPUs (AMD EPYC).", "rev-vdW-DF2 relaxation of whole layers from a shifted start, with no symmetry, in the DFT code, 3 runs (7 to 9 atoms): 36 to 54 s each on 8 vCPUs (AMD EPYC).", "r²SCAN+rVV10 single point of a clean slab, with the search for lower states, in the DFT code (6 atoms): 23 s on 16 vCPUs (AMD EPYC).", "r²SCAN+rVV10 states of a free atom in the DFT code (1 atoms): 64 s on 8 vCPUs (AMD EPYC).", "r²SCAN+rVV10 relaxation of a bulk metal in the DFT code (1 atoms): 18 s on 8 vCPUs (AMD EPYC).", "PBEsol single point of a clean slab, with the search for lower states, in the DFT code (6 atoms): 16 s on 16 vCPUs (AMD EPYC).", "PBEsol states of a free atom in the DFT code (1 atoms): 22 s on 8 vCPUs (AMD EPYC).", "PBEsol relaxation of a bulk metal in the DFT code (1 atoms): 12 s on 8 vCPUs (AMD EPYC).", "rev-vdW-DF2 single point of a clean slab, with the search for lower states, in the DFT code (6 atoms): 17 s on 16 vCPUs (AMD EPYC).", "rev-vdW-DF2 states of a free atom in the DFT code (1 atoms): 44 s on 8 vCPUs (AMD EPYC).", "rev-vdW-DF2 relaxation of a bulk metal in the DFT code (1 atoms): 13 s on 8 vCPUs (AMD EPYC)."]}